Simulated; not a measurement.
{"subject": "Diffusion of O along the Σ3 (112)[1-10] symmetric tilt boundary of Ta (bcc)", "series": ["Solutes and the host's own atoms diffusing along the Σ3 (112)[1-10] symmetric tilt boundary of Ta (bcc), in which the moving element changes", "Diffusion of O along grain boundaries of Ta (bcc), in which the boundary changes", "Diffusion of O along the Σ3 (112)[1-10] symmetric tilt boundary of metals, in which the host changes"], "method": "Plane-wave PAW r²SCAN, at a cutoff of 540 eV, with no spin–orbit coupling, zero-point energy, tunnelling or entropy. The periodic cell has 108 sites and one defect, 9.3 Å from its images. Its size is fixed, as are the atoms at its second boundary, 12.2 Å away. The perfect crystal's cell has 128 sites, and meshes that are about as dense. A learned potential proposed the defect's forms and the hops between them, some of several atoms at once, within about 4.5 Å of the boundary. An optimiser of ours then relaxed on r²SCAN's forces the forms that might be lowest, and the forms and saddles of the lowest routes, aiming at 0.03 eV/Å, on 5 k-points and with a Gaussian smearing of 0.25 eV. Those runs had no spin. Hops in which atoms pass from site to site in a ring round the cell were left out. Each relaxed hop was traced from end to end, in steps that move no atom by more than about 1 Å, so a short one may have no points but its ends and its top. No frequencies were calculated. Each energy is a single point on 30 k-points, with a search for lower electronic states, extrapolated from a smearing of 0.15 eV. There the program solves a few k-points and interpolates to the rest, and the search's trials take a coarser mesh. The other methods are such single points on r²SCAN's deciding structures, on 30 k-points, scaled to their own volume of Ta: PBEsol (510 eV, lengths × 0.9924) and RPBE (510 eV, lengths × 1.0104). Lengths, charges and moments are r²SCAN's. A route is a chain of hops that carries O on without end, at least partly along the named direction, and its migration barrier is its highest point over that defect's lowest form. Each activation energy counts from the lowest state in its own cell, so where the boundary binds the mover it can have a higher one than the crystal and still carry more. An activation energy adds the cost of forming that defect from the lowest state of O in the same cell, with the host's atoms taken from or given to the perfect crystal. O was made to travel only as an interstitial.", "known_errors": "In random cases without a gap, a second search, twice as hard and on another potential, changed the easiest direction's value by 0.03 eV on average (2% of the mean value), and by over 0.1 eV in 4 of 32, and the other direction's by 0.02 eV on average (1% of the mean value), and by over 0.1 eV in 3 of 32. In tests, mostly of metals' grain boundaries, a new search in a cell of about twice the area changed the easiest direction's value by 0.15 eV on average (8% of the mean value), and by over 0.1 eV in 7 of 12, and the other direction's by 0.13 eV on average (6% of the mean value), and by over 0.1 eV in 3 of 11. One ordered boundary or interface at 0 K isn't a real one, which is more disordered and has many routes.", "lab_check": "This sort missed its lab check, of activation energies in metals. Differences between guests in one metal were off by 0.41 eV, or 148% of their measured size. Differences between metals' self-diffusion were off by 0.50 eV, or 54% of their measured size. Most guests' measurements are of the triple product, which includes segregation, and were compared with the route's top over the guest in the perfect crystal. The median of three of our higher-energy boundaries stood for a polycrystal. Each was taken in its easiest direction, though a real polycrystal needs the harder ones too.", "clean_boundary": {"method": "r²SCAN", "crystal": "bcc", "sigma": 3, "disorientation_deg": 60.0, "energy_J_m2": 0.256, "excess_volume_A": 0.04, "work_of_separation_J_m2": 5.55, "roomiest_hole_radius_A": 1.9, "roomiest_hole_radius_in_the_bulk_A": 1.85, "repeat_in_coincidence_cells": 1, "found_by": "A search of 3,547 trials on interatomic potentials, ranked by the learned PET-MAD, varied the grains' slide, the boundary's number of atoms and its repeat, at the crystal's composition. r²SCAN relaxed the lowest candidates, and this is the lowest of those that ended soundly, or the simplest that ties with it."}, "in_the_perfect_crystal": [{"defect": "O on a site", "searched": {"PET-MAD": {"starts": 5, "forms": 1}, "r²SCAN": {"forms": 1}}, "forms": [{"form": "A", "O": {"neighbours_A": {"Ta": [2.11, 2.17, 2.17, 2.17, 2.17]}, "next_atom_beyond_those_A": 3.71, "Voronoi_volume_A3": 13.7, "from_the_nearest_Ta_site_A": 1.55, "Bader_charge_e": -1.38}, "over_the_lowest_form_eV": {"r²SCAN": 0.0}}], "lowest_form_over_the_lowest_state_of_O_here_eV": {"r²SCAN": 2.17, "PBEsol": 2.11, "RPBE": 1.92}}, {"defect": "O as an interstitial", "searched": {"PET-MAD": {"starts": 18, "forms": 1, "paths": 9}, "r²SCAN": {"forms": 1, "paths": 1}}, "forms": [{"form": "A", "O": {"neighbours_A": {"Ta": [2.02, 2.03, 2.27, 2.27, 2.27, 2.28]}, "next_atom_beyond_those_A": 3.7, "Voronoi_volume_A3": 10.5, "Bader_charge_e": -1.43}, "over_the_lowest_form_eV": {"r²SCAN": 0.0}}], "lowest_form_over_the_lowest_state_of_O_here_eV": {"r²SCAN": 0.0, "PBEsol": 0.0, "RPBE": 0.0}, "main_hops": [{"hop": 1, "between_forms": ["A", "A"], "atoms_that_move_A": [["O", 1.65]], "O_at_the_top": {"neighbours_A": {"Ta": [2.03, 2.03, 2.03, 2.03]}, "next_atom_beyond_those_A": 3.07, "Voronoi_volume_A3": 11.5, "Bader_charge_e": -1.38}, "top_over_its_two_ends_eV": {"r²SCAN": [1.07, 1.07]}, "top_over_the_lowest_form_eV": {"r²SCAN": 1.07}}], "lowest_route_in_any_direction": {"hops_in_a_repeat": 2, "repeat_A": 3.3, "highest_hop": 1, "migration_barrier_eV": {"r²SCAN": 1.07, "PBEsol": 1.04, "RPBE": 0.89}}}], "at_the_boundary": [{"defect": "O on a site", "searched": {"PET-MAD": {"starts": 15, "forms": 4}, "r²SCAN": {"forms": 2}}, "forms": [{"form": "A", "O": {"height_A": 2.67, "neighbours_A": {"Ta": [2.11, 2.15, 2.18, 2.18, 2.19]}, "next_atom_beyond_those_A": 3.66, "Voronoi_volume_A3": 13.7, "from_the_nearest_Ta_site_A": 1.49, "Bader_charge_e": -1.38}, "over_the_lowest_form_eV": {"r²SCAN": 0.0}}], "lowest_form_over_the_lowest_state_of_O_here_eV": {"r²SCAN": 2.26, "PBEsol": 2.21, "RPBE": 1.99}}, {"defect": "O as an interstitial", "searched": {"PET-MAD": {"starts": 56, "forms": 7, "paths": 120}, "r²SCAN": {"forms": 7, "paths": 5, "further_tops_looked_at": 15}}, "forms": [{"form": "A", "O": {"height_A": 0.67, "neighbours_A": {"Ta": [2.07, 2.07, 2.16, 2.21, 2.3, 2.3]}, "next_atom_beyond_those_A": 3.55, "Voronoi_volume_A3": 10.4, "Bader_charge_e": -1.43}, "over_the_lowest_form_eV": {"r²SCAN": 0.0}}, {"form": "B", "O": {"height_A": 1.35, "neighbours_A": {"Ta": [2.04, 2.04, 2.21, 2.28, 2.29, 2.32]}, "next_atom_beyond_those_A": 3.51, "Voronoi_volume_A3": 10.6, "Bader_charge_e": -1.42}, "over_the_lowest_form_eV": {"r²SCAN": 0.25}}, {"form": "C", "O": {"height_A": 4.73, "neighbours_A": {"Ta": [2.02, 2.02, 2.26, 2.27, 2.29, 2.29]}, "next_atom_beyond_those_A": 3.67, "Voronoi_volume_A3": 10.5, "Bader_charge_e": -1.43}, "over_the_lowest_form_eV": {"r²SCAN": 0.36}}, {"form": "D", "O": {"height_A": 4.08, "neighbours_A": {"Ta": [2.01, 2.02, 2.26, 2.28, 2.28, 2.29]}, "next_atom_beyond_those_A": 3.67, "Voronoi_volume_A3": 10.5, "Bader_charge_e": -1.42}, "over_the_lowest_form_eV": {"r²SCAN": 0.45}}, {"form": "E", "O": {"height_A": 2.07, "neighbours_A": {"Ta": [2.01, 2.01, 2.26, 2.28, 2.28, 2.34]}, "next_atom_beyond_those_A": 3.65, "Voronoi_volume_A3": 10.6, "Bader_charge_e": -1.42}, "over_the_lowest_form_eV": {"r²SCAN": 0.64}}], "lowest_form_over_the_lowest_state_of_O_here_eV": {"r²SCAN": 0.0, "PBEsol": 0.0, "RPBE": 0.0}, "main_hops": [{"hop": 1, "between_forms": ["A", "B"], "atoms_that_move_A": [["O", 1.65]], "O_at_the_top": {"height_A": 0.92, "neighbours_A": {"Ta": [2.03, 2.07, 2.08, 2.15]}, "next_atom_beyond_those_A": 2.72, "Voronoi_volume_A3": 11.5, "Bader_charge_e": -1.37}, "top_over_its_two_ends_eV": {"r²SCAN": [1.26, 1.01]}, "top_over_the_lowest_form_eV": {"r²SCAN": 1.26}}, {"hop": 2, "between_forms": ["C", "D"], "atoms_that_move_A": [["O", 2.29]], "O_at_the_top": {"height_A": 4.72, "neighbours_A": {"Ta": [2.02, 2.02, 2.02, 2.02]}, "next_atom_beyond_those_A": 3.04, "Voronoi_volume_A3": 11.5, "Bader_charge_e": -1.38}, "top_over_its_two_ends_eV": {"r²SCAN": [1.08, 0.99]}, "top_over_the_lowest_form_eV": {"r²SCAN": 1.44}}, {"hop": 3, "between_forms": ["C", "D"], "atoms_that_move_A": [["O", 1.65]], "O_at_the_top": {"height_A": 4.39, "neighbours_A": {"Ta": [2.02, 2.03, 2.03, 2.03]}, "next_atom_beyond_those_A": 3.03, "Voronoi_volume_A3": 11.4, "Bader_charge_e": -1.38}, "top_over_its_two_ends_eV": {"r²SCAN": [1.1, 1.01]}, "top_over_the_lowest_form_eV": {"r²SCAN": 1.46}}, {"hop": 4, "between_forms": ["B", "E"], "atoms_that_move_A": [["O", 1.62]], "O_at_the_top": {"height_A": 1.74, "neighbours_A": {"Ta": [2.02, 2.02, 2.04, 2.05]}, "next_atom_beyond_those_A": 2.99, "Voronoi_volume_A3": 11.5, "Bader_charge_e": -1.38}, "top_over_its_two_ends_eV": {"r²SCAN": [1.24, 0.86]}, "top_over_the_lowest_form_eV": {"r²SCAN": 1.49}}], "lowest_route_along_[1-10]": {"hops_in_a_repeat": 4, "repeat_A": {"[1-10]": 4.67, "[11-1]": 0.0}, "highest_hop": 4, "migration_barrier_eV": {"r²SCAN": 1.49, "PBEsol": 1.48, "RPBE": 1.29}}, "lowest_route_along_[11-1]": {"hops_in_a_repeat": 2, "repeat_A": {"[1-10]": 0.0, "[11-1]": 2.86}, "highest_hop": 3, "migration_barrier_eV": {"r²SCAN": 1.46, "PBEsol": 1.46, "RPBE": 1.27}}}], "result": {"in the perfect crystal": {"carried_in_r²SCAN_by": "O as an interstitial", "activation_energy_eV": {"r²SCAN": 1.07, "PBEsol": 1.04, "RPBE": 0.89}}, "along [1-10]": {"carried_in_r²SCAN_by": "O as an interstitial", "activation_energy_eV": {"r²SCAN": 1.49, "PBEsol": 1.48, "RPBE": 1.29}}, "along [11-1]": {"carried_in_r²SCAN_by": "O as an interstitial", "activation_energy_eV": {"r²SCAN": 1.46, "PBEsol": 1.46, "RPBE": 1.27}}, "segregation_energy_eV_negative_if_bound": {"r²SCAN": -0.32, "PBEsol": -0.35, "RPBE": -0.31}, "easiest_top_over_the_lowest_state_in_the_perfect_crystal_eV": {"r²SCAN": 1.14, "PBEsol": 1.11, "RPBE": 0.96}, "easiest_direction_less_the_perfect_crystal_eV": {"r²SCAN": 0.39, "PBEsol": 0.43, "RPBE": 0.37}, "agreement": "The methods agree on the sign. In r²SCAN, PBEsol and RPBE the activation energy is higher along the boundary. They span 0.06 eV, or 14% of the largest.", "with_the_segregation_energy_counted": {"about": "That difference plus the segregation energy is the change in the activation energy of the flux of O, while it's dilute and in equilibrium with the perfect crystal. A strongly bound one soon fills its sites, and then gains less.", "easiest_direction_less_the_perfect_crystal_eV": {"r²SCAN": 0.07, "PBEsol": 0.07, "RPBE": 0.07}, "agreement": "The methods agree on the sign. In r²SCAN, PBEsol and RPBE that flux has a higher activation energy along the boundary. They span 0.00 eV, or 0% of the largest."}, "log10_rates": {"about": "The common logarithm of (kT/h) exp(−E/kT), per second, with that activation energy as E. The prefactor is assumed, and entropies and correlation are left out, so it may be off by a few powers of ten.", "at_100_C": {"easiest direction": {"r²SCAN": -6.8, "PBEsol": -6.8, "RPBE": -4.3, "spread": 2.5}, "perfect crystal": {"r²SCAN": -1.6, "PBEsol": -1.2, "RPBE": 0.9, "spread": 2.5}}, "at_400_C": {"easiest direction": {"r²SCAN": 2.2, "PBEsol": 2.2, "RPBE": 3.6, "spread": 1.4}, "perfect crystal": {"r²SCAN": 5.1, "PBEsol": 5.4, "RPBE": 6.5, "spread": 1.4}}}}, "structures": {"of": "O as an interstitial, at the boundary, relaxed in r²SCAN", "cell_A": [[9.3474, 0.0, 0.0], [4.6737, 8.5862, 0.0], [0.0, 0.0, 24.359]], "boundary_at_z_A": 12.18, "symbols": "Ta Ta Ta Ta Ta Ta Ta Ta Ta Ta Ta Ta Ta Ta Ta Ta Ta Ta Ta Ta Ta Ta Ta Ta Ta Ta Ta Ta Ta Ta Ta Ta Ta Ta Ta Ta Ta Ta Ta Ta Ta Ta Ta Ta Ta Ta Ta Ta Ta Ta Ta Ta Ta Ta Ta Ta Ta Ta Ta Ta Ta Ta Ta Ta Ta Ta Ta Ta Ta Ta Ta Ta Ta Ta Ta Ta Ta Ta Ta Ta Ta Ta Ta Ta Ta Ta Ta Ta Ta Ta Ta Ta Ta Ta Ta Ta Ta Ta Ta Ta Ta Ta Ta Ta Ta Ta Ta Ta O", "lowest_form_A": [[1.17, 1.59, 0.67], [3.5, 0.16, 23.69], [5.84, 1.59, 0.67], [8.18, 0.16, 23.69], [5.84, 4.45, 0.67], [8.18, 3.02, 23.69], [5.84, 7.32, 0.67], [8.18, 5.88, 23.69], [10.52, 4.45, 0.67], [12.85, 3.02, 23.69], [10.52, 7.32, 0.67], [12.85, 5.88, 23.69], [3.51, 0.75, 2.07], [1.17, 2.68, 3.38], [3.51, 1.72, 4.72], [1.16, 0.78, 6.06], [3.51, 2.69, 7.42], [1.14, 1.74, 8.76], [3.51, 0.96, 9.87], [1.17, 2.74, 11.5], [3.51, 1.34, 12.91], [1.18, 2.1, 14.25], [3.51, 0.21, 15.57], [1.17, 1.17, 16.92], [3.51, 2.13, 18.27], [1.17, 0.23, 19.63], [3.5, 1.2, 20.98], [1.17, 2.16, 22.29], [8.18, 0.75, 2.06], [5.85, 2.68, 3.38], [8.18, 1.72, 4.72], [5.86, 0.78, 6.06], [8.18, 2.69, 7.43], [5.89, 1.74, 8.76], [8.19, 0.75, 10.1], [5.85, 2.74, 11.5], [8.18, 1.24, 12.84], [5.85, 2.1, 14.25], [8.19, 0.19, 15.58], [5.85, 1.17, 16.92], [8.18, 2.12, 18.28], [5.84, 0.23, 19.63], [8.18, 1.2, 20.98], [5.84, 2.16, 22.29], [8.18, 3.61, 2.07], [5.84, 5.54, 3.38], [8.18, 4.58, 4.73], [5.86, 3.64, 6.08], [8.18, 5.55, 7.43], [5.88, 4.6, 8.79], [8.19, 3.63, 10.11], [5.87, 5.59, 11.52], [8.18, 4.06, 12.88], [5.87, 4.97, 14.28], [8.19, 3.04, 15.59], [5.84, 4.03, 16.93], [8.18, 4.99, 18.29], [5.84, 3.09, 19.63], [8.18, 4.06, 20.98], [5.84, 5.02, 22.29], [8.18, 6.47, 2.07], [5.84, 8.4, 3.37], [8.18, 7.44, 4.72], [5.85, 6.5, 6.08], [8.18, 8.41, 7.37], [5.85, 7.45, 8.76], [8.19, 6.56, 10.12], [5.9, 8.44, 11.49], [8.18, 6.88, 13.04], [5.83, 7.83, 14.28], [8.19, 5.9, 15.65], [5.84, 6.89, 16.95], [8.18, 7.86, 18.29], [5.84, 5.96, 19.64], [8.18, 6.93, 20.98], [5.84, 7.88, 22.29], [12.85, 3.61, 2.07], [10.52, 5.54, 3.38], [12.86, 4.58, 4.74], [10.51, 3.64, 6.08], [12.86, 5.55, 7.45], [10.5, 4.6, 8.79], [12.86, 3.7, 10.1], [10.51, 5.59, 11.52], [12.86, 4.18, 12.87], [10.5, 4.97, 14.28], [12.86, 3.07, 15.56], [10.53, 4.03, 16.93], [12.86, 4.99, 18.29], [10.52, 3.09, 19.63], [12.85, 4.06, 20.98], [10.52, 5.02, 22.29], [12.85, 6.48, 2.07], [10.52, 8.4, 3.37], [12.85, 7.44, 4.73], [10.52, 6.5, 6.08], [12.86, 8.4, 7.43], [10.52, 7.45, 8.76], [12.86, 6.51, 10.1], [10.48, 8.44, 11.49], [12.86, 7.01, 12.84], [10.54, 7.82, 14.28], [12.86, 5.93, 15.58], [10.53, 6.89, 16.95], [12.86, 7.85, 18.28], [10.52, 5.96, 19.64], [12.85, 6.93, 20.98], [10.52, 7.88, 22.29], [8.19, 8.28, 11.51]], "top_of_the_easiest_route_A": [[1.17, 1.59, 0.67], [3.5, 0.16, 23.69], [5.84, 1.59, 0.67], [8.18, 0.16, 23.69], [5.84, 4.45, 0.67], [8.18, 3.02, 23.69], [5.84, 7.32, 0.67], [8.18, 5.88, 23.69], [10.52, 4.45, 0.67], [12.85, 3.02, 23.69], [10.52, 7.32, 0.67], [12.85, 5.88, 23.69], [3.51, 0.74, 2.06], [1.17, 2.66, 3.39], [3.52, 1.71, 4.73], [1.14, 0.82, 5.94], [3.54, 2.72, 7.43], [1.08, 1.8, 8.91], [3.54, 0.72, 10.2], [1.14, 2.75, 11.61], [3.5, 1.31, 12.89], [1.15, 2.16, 14.31], [3.5, 0.24, 15.6], [1.16, 1.21, 16.94], [3.5, 2.16, 18.29], [1.16, 0.26, 19.64], [3.5, 1.22, 20.98], [1.16, 2.17, 22.29], [8.18, 0.74, 2.06], [5.84, 2.66, 3.38], [8.14, 1.71, 4.7], [5.88, 0.75, 6.07], [8.16, 2.64, 7.46], [5.83, 1.65, 8.81], [8.16, 0.72, 10.14], [5.83, 2.74, 11.54], [8.16, 1.31, 12.89], [5.83, 2.16, 14.29], [8.17, 0.25, 15.6], [5.83, 1.21, 16.94], [8.17, 2.17, 18.29], [5.83, 0.26, 19.64], [8.17, 1.22, 20.98], [5.84, 2.17, 22.29], [8.18, 3.61, 2.07], [5.84, 5.52, 3.38], [8.19, 4.57, 4.73], [5.84, 3.61, 6.09], [8.18, 5.5, 7.45], [5.83, 4.48, 8.82], [8.17, 3.58, 10.14], [5.83, 5.6, 11.54], [8.16, 4.18, 12.89], [5.83, 5.02, 14.29], [8.17, 3.11, 15.6], [5.83, 4.08, 16.94], [8.17, 5.03, 18.29], [5.83, 3.12, 19.64], [8.17, 4.08, 20.98], [5.84, 5.03, 22.29], [8.19, 6.46, 2.07], [5.85, 8.37, 3.33], [8.19, 7.41, 4.72], [5.85, 6.4, 6.04], [8.33, 8.3, 7.4], [5.81, 7.28, 8.92], [8.18, 6.45, 10.14], [5.84, 8.44, 11.54], [8.17, 7.04, 12.89], [5.83, 7.89, 14.29], [8.17, 5.97, 15.6], [5.83, 6.94, 16.94], [8.17, 7.89, 18.29], [5.83, 5.98, 19.64], [8.17, 6.95, 20.98], [5.84, 7.89, 22.29], [12.85, 3.6, 2.07], [10.52, 5.52, 3.38], [12.86, 4.57, 4.74], [10.52, 3.61, 6.09], [12.88, 5.51, 7.47], [10.51, 4.58, 8.81], [12.82, 3.56, 10.14], [10.5, 5.61, 11.56], [12.84, 4.18, 12.89], [10.5, 5.02, 14.29], [12.85, 3.11, 15.6], [10.51, 4.08, 16.94], [12.85, 5.03, 18.29], [10.51, 3.12, 19.64], [12.85, 4.08, 20.98], [10.51, 5.03, 22.29], [12.85, 6.46, 2.08], [10.53, 8.37, 3.38], [12.88, 7.43, 4.73], [10.53, 6.47, 6.09], [12.78, 8.36, 7.45], [10.55, 7.38, 8.82], [12.81, 6.41, 10.16], [10.51, 8.47, 11.55], [12.84, 7.04, 12.9], [10.5, 7.88, 14.3], [12.84, 5.97, 15.6], [10.51, 6.94, 16.94], [12.84, 7.89, 18.29], [10.51, 5.98, 19.64], [12.84, 6.95, 20.98], [10.51, 7.89, 22.29], [1.75, 0.27, 7.79]]}, "run_times": ["search for forms and paths on the learned potential PET-MAD, 15 runs (108 to 129 atoms): 2 to 300 s each on 8 vCPUs (AMD EPYC, Intel Xeon).", "search for forms and paths on the learned potential PET-MAD (109 atoms): 876 s on 16 vCPUs (Intel Xeon).", "force constants on the learned potential PET-MAD, from which DFT's optimiser starts, 8 runs (108 to 109 atoms): 32 to 79 s each on 8 vCPUs (AMD EPYC, Intel Xeon).", "r²SCAN relaxations of forms, paths and saddles in the DFT code, 11 runs (108 to 109 atoms): 19 to 98 s each on one H100.", "r²SCAN single point, with a search for lower electronic states, in the DFT code, 2 runs (108 atoms): 1,783 to 2,651 s each on 16 vCPUs (Intel Xeon).", "PBEsol stresses of the perfect crystal, for its lattice, in the DFT code (1 atoms): 38 s on 16 vCPUs (Intel Xeon).", "PBEsol single point, with a search for lower electronic states, in the DFT code, 10 runs (108 to 129 atoms): 20 to 33 s each on one H100.", "RPBE stresses of the perfect crystal, for its lattice, in the DFT code (1 atoms): 9 s on 16 vCPUs (Intel Xeon).", "RPBE single point, with a search for lower electronic states, in the DFT code, 10 runs (108 to 129 atoms): 21 to 39 s each on one H100.", "r²SCAN single point, with a search for lower electronic states, in the DFT code, 13 runs (109 to 129 atoms): 57 to 71 s each on one H100.", "r²SCAN relaxations of forms, paths and saddles in the DFT code, in which at least one calculation stopped for want of memory, 3 runs: 539 to 636 s each on 8 vCPUs (AMD EPYC 9755).", "r²SCAN relaxations of forms, paths and saddles in the DFT code, 3 runs (128 to 129 atoms): 620 to 1,232 s each on 16 vCPUs (Intel Xeon 6975P-C)."]}